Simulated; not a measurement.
{"material": "Fm-3m GeTe(110) on Fddd InOF(101)", "family": "junctions of semiconductors and insulators", "design": {"substrate": "InOF", "film": "GeTe Fm-3m", "fit": 1}, "method": "One abrupt interface between two stoichiometric slabs in vacuum, at 0 K, with the film strained to the substrate. Indices are on the axes of each space group's standard setting. Each crystal was relaxed beforehand in r²SCAN+rVV10 in VASP. The learned potential PET-MAD ranked its faces and endings, and with D3 chose the arrangement, and but for magnetic metals and some other magnets set the film's thinning and inner displacements and each slab's far face, which DFT holds as they are. r²SCAN+rVV10 in our DFT code (PAW, 480 eV, dipole correction) relaxed up to 6 Å on each side of the interface, and the same atoms of each slab alone, for up to three pairs of endings. The values are those of the pair with the highest work of separation less the cost of its two cuts, which is the potential's less what the bare slabs gain in DFT. Band edges are those of the unstrained bulk crystals in HSE06, plus any spin–orbit shift from r²SCAN in VASP, lined up by the atoms' potentials in each slab's middle, and followed to the interface along any field there.", "check_against_measurements": {"summary": "The valence offsets were compared with published measurements on 103 pairs, whatever face was measured, and the conduction offsets on 40, many of them derived from measured gaps. They were 0.91 and 0.93 eV off (root mean square). Half of the valence offsets were within 0.38 eV, but 19 missed by over 1 eV, and the worst by 3.9 eV. Sorted afterwards, those with a face that is said to be made neutral by a partly filled plane, or with a warning of a field, did no better than predicting no change, and those with a gap of over 6 eV were about 1.2 eV off. The work and the dipole are unchecked. About a fifth of the library was added after this comparison: most of its magnets, ordered alloys and semimetals, every crystal of over 24 atoms, and those with Pr, Nd or a noble gas.", "properties": {"valence offset": {"bar": "missed, with a mean error in a change of 0.92 eV, against a bar of 0.35 and 1.76 for predicting no change", "least_change_taken_as_resolved": "0.95 eV"}, "conduction offset": {"bar": "missed, with a mean error in a change of 0.70 eV, against a bar of 0.35 and 1.42 for predicting no change", "least_change_taken_as_resolved": "0.95 eV"}}}, "known_limit": "Our DFT code often warns that a k-mesh, which is shifted off Γ, lacks the crystal's symmetry. For 107 bulk crystals with that warning, the HSE06 gaps were within 0.1 eV of VASP's. Its effect on the slabs is untested.", "warnings": ["Spin–orbit coupling may close or invert GeTe's gap, which these edges don't allow for, so they may be out by a few tenths of an eV.", "Nothing tests how far the two crystals would react in time, or whether this interface could be grown. Other faces, endings or oxygen contents can give very different values."], "caution": "Some of these results are doubtful; see the notes after them.", "substrate": {"formula": "InOF", "space_group": "Fddd", "lattice_lengths_A": [7.045, 8.39, 10.218], "face": "(101)", "cells_in_the_ending": 1, "outer_planes_before_relaxing": "F, O₂ at 0.7 Å, In₄F₂ at 1.5 Å, O₂ at 2.2 Å (the cut goes through a plane of F₂, and leaves it partly filled, with F)", "on_the_relaxed_bare_face": "each element's outermost atom lies at a depth of 0.0 Å for F, 0.6 Å for O and 1.2 Å for In", "hse06_gap_eV": 3.14, "r2scan_rvv10_gap_without_spin_orbit_coupling_eV": 2.12, "spin_orbit_coupling_included": true, "bare_ionisation_energy_eV": 8.42, "bare_electron_affinity_eV": 5.27}, "film": {"formula": "GeTe", "space_group": "Fm-3m", "lattice_lengths_A": [5.945, 5.945, 5.945], "face": "(110)", "cells_in_the_ending": 1, "outer_planes_before_relaxing": "GeTe, GeTe at 2.1 Å", "on_the_relaxed_bare_face": "each element's outermost atom lies at a depth of 0.0 Å for Te and 0.2 Å for Ge", "note": "The lattice lengths are the unstrained crystal's, and the bare levels the strained film's.", "hse06_gap_eV": 0.28, "r2scan_rvv10_gap_without_spin_orbit_coupling_eV": 0.12, "spin_orbit_coupling_included": true, "bare_ionisation_energy_eV": 4.63, "bare_electron_affinity_eV": 4.35}, "fit": "2 cells of GeTe(110) on 1 of InOF(101), with [001] along [10-1], in 52.1 Å² and 128 atoms; the film is strained by +4.4% and −0.2% in the plane and +0.0% along its normal", "values": {"valence_offset_eV": 3.75, "conduction_offset_eV": 0.89, "work_of_separation_J_per_m2": 0.65, "shortest_distance_across_A": 1.97, "interface_dipole_eV": -0.03, "alignment": "a broken gap (type III), with the lower conduction edge in InOF and the higher valence edge in GeTe"}, "standard_errors": {"valence_offset_eV": 0.2, "conduction_offset_eV": 0.2, "interface_dipole_eV": 0.2}, "definitions": {"valence_offset_eV": "The film's valence edge less the substrate's.", "conduction_offset_eV": "The film's conduction edge less the substrate's.", "work_of_separation_J_per_m2": "The energy to part the interface into two relaxed slabs, with the film still strained.", "shortest_distance_across_A": "The shortest distance between an atom of the substrate and one of the film.", "interface_dipole_eV": "How far joining raises the film's levels against the substrate's, from where a common vacuum level puts them.", "standard_errors": "Rough allowances for tied endings, a field in a slab, charge in r²SCAN's bands or a semimetal's gap on the k-mesh. They aren't statistical, and leave out the method's own error."}, "search": ["the learned potential PET-MAD, with D3's dispersion, relaxed 32 placings, and has a work of separation of 0.81 J/m² for this one", "InOF ends, before relaxing and in one cell of its face, in F, O₂ at 0.7 Å, In₄F₂ at 1.5 Å, O₂ at 2.2 Å (the cut goes through a plane of F₂, and leaves it partly filled, with F)", "GeTe ends, before relaxing and in one cell of its face, in GeTe, GeTe at 2.1 Å"], "other_endings": [], "bonding": "shortest distance across 1.97 Å (Ge–O, the film's atom first); contacts within 1.17 times their covalent radii and 0.7 Å of both atoms' shortest: Ge–O 1.9 per nm² at 1.97 Å, Ge–F 1.9 per nm² at 2.00 Å, Te–In 3.8 per nm² at 3.00–3.02 Å", "structure": {"cell_A": [[6.206, 0.0, 0.0], [0.0, 8.39, 0.0], [0.0, 0.0, 56.0]], "symbols": "F O O In In In In F F O O F F O O In In In In F F O O F F O O In In In In F F O O F F O O In In In In F F O O F F O O In In In In F F O O F F O O In In In In F F O O F F O O In In In In F F O O F Ge Te Ge Te Ge Te Ge Te Ge Te Ge Te Ge Te Ge Te Ge Te Ge Te Ge Te Ge Te Ge Te Ge Te Ge Te Ge Te Ge Te Ge Te Ge Te Ge Te Ge Te Ge Te", "substrate_atoms": 84, "positions_from_the_learned_potential_A": [[1.41, 7.46, 6.52], [1.52, 2.11, 7.11], [4.69, 8.34, 7.13], [2.55, 3.74, 7.91], [5.91, 6.76, 7.78], [2.68, 0.33, 7.72], [5.84, 1.6, 7.95], [0.92, 5.07, 7.55], [4.14, 5.06, 7.47], [0.79, 0.04, 8.78], [3.88, 2.13, 8.58], [0.13, 3.18, 9.33], [3.12, 7.16, 9.19], [5.75, 6.26, 9.89], [2.62, 4.21, 9.96], [0.7, 7.97, 10.79], [3.8, 2.51, 10.74], [0.67, 4.62, 10.8], [3.79, 5.9, 10.74], [5.34, 1.06, 10.76], [2.33, 1.0, 10.83], [4.91, 4.21, 11.55], [1.83, 6.29, 11.56], [4.34, 7.34, 12.21], [1.24, 3.15, 12.21], [3.74, 2.1, 12.87], [0.64, 0.0, 12.87], [4.89, 3.78, 13.66], [1.79, 6.71, 13.66], [4.89, 0.42, 13.66], [1.79, 1.68, 13.66], [3.34, 5.24, 13.66], [0.24, 5.24, 13.66], [2.94, 0.0, 14.45], [6.04, 2.1, 14.45], [2.34, 3.15, 15.11], [5.45, 7.34, 15.11], [1.75, 6.29, 15.77], [4.85, 4.2, 15.77], [2.9, 7.97, 16.56], [6.0, 2.52, 16.56], [2.9, 4.61, 16.56], [6.0, 5.87, 16.56], [1.34, 1.05, 16.56], [4.45, 1.05, 16.56], [0.94, 4.2, 17.35], [4.05, 6.29, 17.35], [0.34, 7.34, 18.01], [3.45, 3.15, 18.01], [5.95, 2.1, 18.67], [2.85, 0.0, 18.67], [0.9, 3.78, 19.46], [4.0, 6.71, 19.46], [0.9, 0.42, 19.46], [4.0, 1.68, 19.46], [5.55, 5.24, 19.46], [2.45, 5.24, 19.46], [5.15, 0.0, 20.25], [2.05, 2.1, 20.25], [4.55, 3.15, 20.91], [1.45, 7.34, 20.91], [3.98, 6.31, 21.57], [0.86, 4.19, 21.58], [5.15, 7.95, 22.35], [2.02, 2.52, 22.32], [5.13, 4.64, 22.27], [2.02, 5.87, 22.27], [3.43, 0.92, 22.56], [0.43, 1.09, 22.54], [3.19, 4.21, 23.06], [0.08, 6.27, 23.2], [2.7, 6.97, 23.96], [5.54, 3.28, 23.96], [1.95, 2.23, 24.48], [5.02, 8.37, 24.49], [3.25, 3.86, 25.1], [0.13, 6.65, 25.3], [3.06, 0.41, 25.03], [0.02, 1.64, 25.2], [1.54, 4.98, 25.57], [4.58, 5.42, 25.57], [1.2, 8.35, 25.8], [4.24, 2.29, 26.06], [3.9, 0.03, 27.09], [3.06, 6.16, 49.29], [0.31, 6.16, 49.48], [0.05, 8.26, 47.61], [3.38, 8.26, 47.46], [2.99, 6.16, 45.04], [0.27, 6.16, 45.11], [0.17, 8.25, 43.08], [3.28, 8.25, 43.08], [3.28, 6.15, 40.98], [0.17, 6.15, 40.98], [0.17, 8.25, 38.88], [3.28, 8.25, 38.88], [3.28, 6.15, 36.77], [0.17, 6.15, 36.77], [0.17, 8.25, 34.67], [3.28, 8.25, 34.67], [3.52, 6.14, 32.45], [0.1, 6.18, 32.62], [0.49, 8.26, 30.22], [3.3, 8.17, 30.42], [3.57, 6.15, 28.57], [0.11, 6.18, 28.35], [3.06, 1.96, 49.29], [0.31, 1.96, 49.48], [0.05, 4.07, 47.61], [3.38, 4.06, 47.46], [2.99, 1.96, 45.04], [0.27, 1.96, 45.11], [0.17, 4.06, 43.08], [3.28, 4.06, 43.08], [3.28, 1.96, 40.98], [0.17, 1.96, 40.98], [0.17, 4.06, 38.88], [3.28, 4.06, 38.88], [3.28, 1.96, 36.77], [0.17, 1.96, 36.77], [0.17, 4.06, 34.67], [3.28, 4.06, 34.67], [3.6, 1.98, 32.69], [0.13, 1.99, 32.64], [0.48, 4.02, 30.24], [3.3, 4.11, 30.43], [4.01, 1.8, 27.93], [0.59, 2.0, 28.26]], "relaxed_positions_A": [[1.41, 7.46, 6.52], [1.52, 2.11, 7.11], [4.69, 8.34, 7.13], [2.55, 3.74, 7.91], [5.91, 6.76, 7.78], [2.68, 0.33, 7.72], [5.84, 1.6, 7.95], [0.92, 5.07, 7.55], [4.14, 5.06, 7.47], [0.79, 0.04, 8.78], [3.88, 2.13, 8.58], [0.13, 3.18, 9.33], [3.12, 7.16, 9.19], [5.75, 6.26, 9.89], [2.62, 4.21, 9.96], [0.7, 7.97, 10.79], [3.8, 2.51, 10.74], [0.67, 4.62, 10.8], [3.79, 5.9, 10.74], [5.34, 1.06, 10.76], [2.33, 1.0, 10.83], [4.91, 4.21, 11.55], [1.83, 6.29, 11.56], [4.34, 7.34, 12.21], [1.24, 3.15, 12.21], [3.74, 2.1, 12.87], [0.64, 0.0, 12.87], [4.89, 3.78, 13.66], [1.79, 6.71, 13.66], [4.89, 0.42, 13.66], [1.79, 1.68, 13.66], [3.34, 5.24, 13.66], [0.24, 5.24, 13.66], [2.94, 0.0, 14.45], [6.04, 2.1, 14.45], [2.34, 3.15, 15.11], [5.45, 7.34, 15.11], [1.75, 6.29, 15.77], [4.85, 4.2, 15.77], [2.9, 7.97, 16.56], [6.0, 2.52, 16.56], [2.9, 4.61, 16.56], [6.0, 5.87, 16.56], [1.34, 1.05, 16.56], [4.45, 1.05, 16.56], [0.94, 4.2, 17.35], [4.05, 6.29, 17.35], [0.34, 7.34, 18.01], [3.45, 3.15, 18.01], [5.95, 2.1, 18.67], [2.85, 0.0, 18.67], [0.9, 3.78, 19.46], [4.0, 6.71, 19.46], [0.9, 0.42, 19.46], [4.0, 1.68, 19.46], [5.55, 5.24, 19.46], [2.45, 5.24, 19.46], [5.15, 0.0, 20.25], [2.05, 2.1, 20.25], [4.55, 3.15, 20.91], [1.45, 7.34, 20.91], [3.99, 6.3, 21.55], [0.85, 4.19, 21.57], [5.12, 7.95, 22.39], [1.99, 2.51, 22.34], [5.13, 4.63, 22.33], [2.01, 5.88, 22.31], [3.44, 0.93, 22.47], [0.4, 1.09, 22.39], [3.17, 4.21, 23.07], [0.08, 6.27, 23.23], [2.75, 7.03, 23.9], [5.55, 3.24, 23.95], [1.93, 2.2, 24.46], [5.04, 8.42, 24.5], [3.21, 3.84, 25.12], [0.09, 6.66, 25.36], [3.08, 0.42, 25.08], [0.02, 1.65, 25.33], [1.51, 4.97, 25.52], [4.53, 5.42, 25.5], [1.22, 8.32, 25.8], [4.18, 2.28, 26.07], [3.91, 0.0, 27.09], [3.09, 6.17, 49.24], [0.35, 6.17, 49.43], [0.09, 8.27, 47.56], [3.41, 8.27, 47.41], [3.03, 6.17, 44.99], [0.31, 6.17, 45.06], [0.21, 8.26, 43.03], [3.31, 8.26, 43.03], [3.31, 6.17, 40.93], [0.21, 6.17, 40.93], [0.21, 8.26, 38.83], [3.31, 8.26, 38.83], [3.31, 6.17, 36.73], [0.21, 6.17, 36.73], [0.21, 8.26, 34.62], [3.31, 8.26, 34.62], [3.53, 6.14, 32.44], [0.12, 6.18, 32.49], [0.48, 8.24, 30.25], [3.28, 8.19, 30.39], [3.5, 6.15, 28.56], [0.04, 6.18, 28.33], [3.09, 1.97, 49.24], [0.35, 1.98, 49.43], [0.09, 4.08, 47.56], [3.41, 4.07, 47.41], [3.03, 1.97, 44.99], [0.31, 1.97, 45.06], [0.21, 4.07, 43.03], [3.31, 4.07, 43.03], [3.31, 1.97, 40.93], [0.21, 1.97, 40.93], [0.21, 4.07, 38.83], [3.31, 4.07, 38.83], [3.31, 1.97, 36.73], [0.21, 1.97, 36.73], [0.21, 4.07, 34.62], [3.31, 4.07, 34.62], [3.6, 1.97, 32.67], [0.15, 2.0, 32.51], [0.47, 4.07, 30.31], [3.28, 4.1, 30.41], [3.89, 1.81, 27.96], [0.41, 2.0, 28.28]], "largest_force_eV_per_A": 0.07}, "notes_on_the_results": {"warnings": ["The slab of InOF carries a field, by which its levels are put 0.30 eV lower at the interface than in its middle. The values are less sure for that.", "InOF's bare levels, and so the dipole, are those of its partly filled plane, and may be far from a real surface's. So may the line-up, where the crystals hardly bond.", "In r²SCAN's narrower gaps the two crystals' bands overlap, so charge that passes between them may make the offsets too small."]}, "run_times": ["structure search with the learned potential PET-MAD and D3 (128 atoms): 410 s on 16 vCPUs (AMD EPYC).", "r²SCAN+rVV10 potentials and edges of a bulk crystal in our DFT code, 2 runs (2 to 12 atoms): 3 to 18 s each on 16 vCPUs (AMD EPYC).", "HSE06 band edges of a bulk crystal in our DFT code, 2 runs (2 to 12 atoms): 5 to 10 s each on 16 vCPUs (AMD EPYC).", "r²SCAN+rVV10 relaxation of a slab in our DFT code, 3 runs (44 to 128 atoms): 104 to 373 s each on 16 vCPUs (Intel Xeon).", "r²SCAN+rVV10 single point of a slab in our DFT code, 3 runs (44 to 128 atoms): 59 to 286 s each on 16 vCPUs (Intel Xeon)."]}